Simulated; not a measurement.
{"property": "how strain changes a point defect's energies", "host": "wurtzite AlN", "formula": "AlN", "defect": "Mo on a site of Al", "symbol": "Mo_Al", "method": "Plane-wave PAW DFT, in a supercell of 300 sites with one k-point at Γ, Gaussian smearing of 0.01 eV and no symmetry, at 0 K and without vibrations, dispersion or spin–orbit coupling. Each charge starts from its own lowest site, structure and spin, which a search of many sites, rebonded shapes and random moves had found in r²SCAN and HSE06, without strain. HSE06 relaxed the atoms to 0.005 eV/Å without strain, and to 0.01 at each strain of the series. DD-r²SCAN and r²SCAN each moved the atoms again, without strain. Each method has its own lattice and elastic constants, and its cutoff's middle is 510 eV in HSE06, 570 eV in DD-r²SCAN and 570 eV in r²SCAN. DD-r²SCAN is a dielectric-dependent global hybrid on r²SCAN, whose 23.6% of exact exchange is the inverse of r²SCAN's optical permittivity. G₀W₀ gives only the slope of the host's gap, on r²SCAN's orbitals and lattice and among 6×6×2 k-points, and warned that its gap or screening isn't converged. Each relaxed cell was searched for lower electronic states, with an open shell's net spin held. A strained one starts from the unstrained structure and magnetic order, so another form may come lower under strain. Dipoles come from the stress less the perfect supercell's, averaged over the defect's own symmetry. Charged formation energies have Kumagai and Oba's correction, with r²SCAN's static permittivity and its slope in the strain. Their dipoles take the band edge's own slope, in place of the program's estimated offset.", "known_error": "Against measurements, and as a share of their mean size, HSE06 missed the volumes of 12 dopants in Si, Ge, GaAs and diamond by 20% on average, the pressure shifts of 16 levels in Si, Ge, GaAs and InP by 19%, and the traceless dipoles of 6 defects in Si and diamond by 26%, with every clear sign right. Most of those levels' shifts are largely the band's own. No other host was checked, and so no oxide or nitride.", "definitions": "Strain and stress are positive in tension. The conventional cell's a lies along x and its b in the plane of x and y, and tensors are listed as xx, yy, zz, yz, xz and xy. The elastic dipole is minus the formation energy's slope in the strain, with the atoms' chemical potentials fixed. The relaxation volume is that energy's slope in the pressure, where 1 Å³ is 6.24 meV/GPa. It's the crystal's change of volume at a fixed number of sites. An atom's listed neighbours are only its nearest, and may leave out bonds that are over about a tenth longer. A charged defect's values depend on where its electrons go, and have the Fermi level tied to the valence band's top unless they name the conduction band. Where a strain splits either edge, dipoles and slopes take its mean, while the series takes the highest valence state and the lowest conduction one. Under biaxial strain the crystal is a film on the named plane with a free face, and under uniaxial stress a bar along the named direction with free sides, both by linear elasticity. Planes or directions that are alike in HSE06 are listed apart where another method tells them apart. They may be alike only by chance. Otherwise that method's state has less symmetry, or a slight distortion was averaged away in HSE06, and then which of them is singled out is arbitrary. Slopes are for the printed orientation under each equivalent plane or direction. The series takes at each sign the one that lowers the energy most, as if the defect could turn. Each charge is oriented and turned by itself, so the difference of two charges' printed slopes needn't be a level's. The values hold only for the printed form and its copies under the host's symmetry. Any form on an unlike site or along an unlike bond (basal instead of along c, or the reverse) wasn't strained, though it can lie close in energy and have slopes of the other sign.", "notes": ["At the charge 0: Another spin lay close in the search, so the spin is uncertain.", "By the search it can also take the charge -2, +2 and +3, at which it wasn't strained."], "host_crystal": {"space_group": "P6_3mc", "a_b_c_Å": {"HSE06": [3.105, 3.105, 4.968], "DD-r²SCAN": [3.094, 3.094, 4.951], "r²SCAN": [3.107, 3.107, 4.979]}, "volume_per_atom_Å3": {"HSE06": 10.37, "DD-r²SCAN": 10.26, "r²SCAN": 10.41}, "bulk_modulus_GPa": {"HSE06": 212, "DD-r²SCAN": 220, "r²SCAN": 210}, "elastic_constants_in_HSE06_GPa": {"C11": 406, "C12": 140, "C13": 110, "C33": 381, "C44": 123, "C66": 133}, "band_gap_eV": {"HSE06": 5.62, "DD-r²SCAN": 6.79, "r²SCAN": 4.91}, "gap_under_pressure_meV_per_GPa": {"HSE06": 43.7, "DD-r²SCAN": 43.8, "r²SCAN": 42.1, "G₀W₀": 47.5}, "dipole_to_add_per_unit_charge_for_the_conduction_band_in_HSE06_eV": [12.2, 12.2, 4.4, 0.0, 0.0, 0.0]}, "states": [{"charge": 1, "net_spin_μB": 2, "structure_in_HSE06": {"point_group_within_0.04_Å": "3m", "in_words": "One Mo has 4 N at 1.96 to 2.06 Å, and lies 0.18 Å from a site of Al, which in the perfect crystal has 4 neighbours at a mean 1.89 Å. The largest moments, in μB, are 1.50 on Mo.", "nearest_atoms_Å": ["Mo 0.00 0.00 0.00", "N 1.66 -0.96 -0.44", "N -1.66 -0.96 -0.44", "N 0.00 1.91 -0.44", "N 0.00 0.00 2.06"]}, "Bader_charges_and_volumes_in_HSE06": "Mo +1.88 e and 12.3 Å³; the perfect host's Al +2.48 e and 3.7 Å³; the perfect host's N -2.48 e and 17.0 Å³", "elastic_dipole_eV": {"HSE06": [5.9, 5.9, 8.2, 0.0, 0.0, 0.0], "DD-r²SCAN": [6.4, 6.4, 8.8, 0.0, 0.0, 0.0], "r²SCAN": [6.2, 6.2, 9.1, 0.0, 0.0, 0.0]}, "relaxation_volume_Å3": {"HSE06": 5.1, "DD-r²SCAN": 5.3, "r²SCAN": 5.6}, "relaxation_volume_with_the_Fermi_level_at_the_conduction_band_Å3": {"HSE06": 12.1, "DD-r²SCAN": 12.3, "r²SCAN": 12.3}, "slopes_of_the_formation_energy": {"meV_per_%_of_biaxial_strain": {"(0 0 1)": {"HSE06": -70, "DD-r²SCAN": -78, "r²SCAN": -73}}, "meV_per_%_of_strain_under_uniaxial_stress": {"[1 0 0], [1 1 0], [0 1 0]": {"HSE06": -25, "DD-r²SCAN": -28, "r²SCAN": -26}}}}, {"charge": 0, "net_spin_μB": 1, "structure_in_HSE06": {"point_group_within_0.04_Å": "m", "in_words": "One Mo has 3 N at 1.98 to 2.06 Å, 1 N at 2.22 Å and 2 Al at 2.84 Å, and lies 0.35 Å from a site of Al, which in the perfect crystal has 4 neighbours at a mean 1.89 Å. The largest moments, in μB, are 0.76 on Mo.", "nearest_atoms_Å": ["Mo 0.00 0.00 0.00", "N 1.74 0.91 -0.29", "N -1.74 0.91 -0.29", "N 0.00 -2.04 -0.28", "N 0.00 -0.06 2.22", "Al 1.61 0.86 -2.18", "Al -1.61 0.86 -2.18"]}, "Bader_charges_and_volumes_in_HSE06": "Mo +1.52 e and 13.7 Å³", "elastic_dipole_eV": {"HSE06": [11.3, 9.0, 2.0, -0.2, 0.0, 0.0], "DD-r²SCAN": [12.3, 10.3, 2.6, -0.3, 0.0, 0.0], "r²SCAN": [11.3, 9.3, 2.5, -0.3, 0.0, 0.0]}, "relaxation_volume_Å3": {"HSE06": 5.4, "DD-r²SCAN": 5.8, "r²SCAN": 5.6}, "slopes_of_the_formation_energy": {"meV_per_%_of_biaxial_strain": {"(0 0 1)": {"HSE06": -191, "DD-r²SCAN": -211, "r²SCAN": -192}}, "meV_per_%_of_strain_under_uniaxial_stress": {"[1 0 0]": {"HSE06": -83, "DD-r²SCAN": -88, "r²SCAN": -82}, "[1 1 0], [0 1 0]": {"HSE06": -60, "DD-r²SCAN": -69, "r²SCAN": -62}}}}, {"charge": -1, "net_spin_μB": 4, "structure_in_HSE06": {"point_group_within_0.04_Å": "m", "in_words": "One Mo has 4 N at 2.12 to 2.19 Å, and lies on a site of Al, which in the perfect crystal has 4 neighbours at a mean 1.89 Å. The largest moments, in μB, are 2.75 on Mo, 0.12 on N, 0.12 on N and 0.12 on N.", "nearest_atoms_Å": ["Mo 0.00 0.00 0.00", "N -0.06 -0.04 2.12", "N 1.71 -1.09 -0.61", "N -0.09 2.03 -0.61", "N -1.82 -1.05 -0.60"]}, "Bader_charges_and_volumes_in_HSE06": "Mo +1.20 e and 15.8 Å³", "elastic_dipole_eV": {"HSE06": [17.2, 18.1, 3.1, 0.1, 0.1, -0.8], "DD-r²SCAN": [18.2, 19.6, 3.8, 0.1, 0.2, -1.2], "r²SCAN": [15.7, 18.6, 3.8, 0.0, 0.0, 0.0]}, "relaxation_volume_Å3": {"HSE06": 9.2, "DD-r²SCAN": 9.6, "r²SCAN": 9.3}, "relaxation_volume_with_the_Fermi_level_at_the_conduction_band_Å3": {"HSE06": 2.2, "DD-r²SCAN": 2.6, "r²SCAN": 2.5}, "slopes_of_the_formation_energy": {"meV_per_%_of_biaxial_strain": {"(0 0 1)": {"HSE06": -335, "DD-r²SCAN": -356, "r²SCAN": -322}}, "meV_per_%_of_strain_under_uniaxial_stress": {"[1 0 0]": {"HSE06": -113, "DD-r²SCAN": -118, "r²SCAN": -97}, "[1 1 0]": {"HSE06": -113, "DD-r²SCAN": -118, "r²SCAN": -124}, "[0 1 0]": {"HSE06": -131, "DD-r²SCAN": -145, "r²SCAN": -124}}}}], "levels": [{"transition": "(+1/0)", "above_the_valence_band_eV": {"HSE06": 3.74, "DD-r²SCAN": 4.34, "r²SCAN": 3.31}, "growth_of_its_distance_from_the_valence_band_meV_per_GPa": {"HSE06": 1, "DD-r²SCAN": 3, "r²SCAN": 0}, "growth_of_its_distance_from_the_conduction_band_meV_per_GPa": {"HSE06": 42, "DD-r²SCAN": 41, "r²SCAN": 42}}, {"transition": "(0/-1)", "above_the_valence_band_eV": {"HSE06": 4.34, "DD-r²SCAN": 4.74, "r²SCAN": 3.78}, "growth_of_its_distance_from_the_valence_band_meV_per_GPa": {"HSE06": 24, "DD-r²SCAN": 23, "r²SCAN": 23}, "growth_of_its_distance_from_the_conduction_band_meV_per_GPa": {"HSE06": 19, "DD-r²SCAN": 20, "r²SCAN": 19}}], "agreement_of_the_methods": "Each of the defect's volumes and slopes has 3 methods. Of the 17 that aren't close to zero, they agree on every sign, and their range is a median 9% of the largest size. They agree on the order of the charges' volumes.", "series_in_HSE06": {"hydrostatic_pressure": {"volume_change_%": [-1.5, 0.0, 1.5], "pressure_GPa": [3.27, 0.0, -3.08], "band_gap_eV": [5.761, 5.623, 5.485], "charge_+1": {"change_in_formation_energy_meV": [103, 0, -100], "the_same_at_the_conduction_band_meV": [242, 0, -237], "mean_distance_from_Mo_to_its_4_nearest_N_Å": [1.98, 1.986, 1.992]}, "charge_0": {"change_in_formation_energy_meV": [108, 0, -105], "mean_distance_from_Mo_to_its_4_nearest_N_Å": [2.052, 2.06, 2.068]}, "charge_-1": {"change_in_formation_energy_meV": [184, 0, -180], "mean_distance_from_Mo_to_its_4_nearest_N_Å": [2.128, 2.137, 2.147]}, "(+1/0)_above_the_valence_band_eV": [3.741, 3.737, 3.732], "(0/-1)_above_the_valence_band_eV": [4.416, 4.34, 4.265]}, "biaxial_strain_on_(0 0 1)": {"strain_%": [-2.0, -1.0, 0.0, 1.0, 2.0], "stress_GPa": [-10.51, -5.05, 0.0, 4.65, 8.92], "volume_change_per_unit_strain": 1.42, "band_gap_eV": [6.014, 5.84, 5.623, 5.405, 5.189], "rise_of_the_valence_top_beyond_its_mean_slope_meV": [28, -2, 0, -4, -15], "charge_+1": {"change_in_formation_energy_meV": [160, 67, 0, -74, -153], "the_same_at_the_conduction_band_meV": [552, 284, 0, -292, -586], "mean_distance_from_Mo_to_its_4_nearest_N_Å": [1.968, 1.977, 1.986, 1.995, 2.003]}, "charge_0": {"change_in_formation_energy_meV": [396, 195, 0, -188, -367], "mean_distance_from_Mo_to_its_4_nearest_N_Å": [2.043, 2.052, 2.06, 2.069, 2.077]}, "charge_-1": {"change_in_formation_energy_meV": [587, 323, 0, -342, -693], "mean_distance_from_Mo_to_its_4_nearest_N_Å": [2.105, 2.12, 2.137, 2.155, 2.171]}, "(+1/0)_above_the_valence_band_eV": [3.972, 3.864, 3.737, 3.623, 3.522], "(0/-1)_above_the_valence_band_eV": [4.532, 4.469, 4.34, 4.186, 4.015]}, "uniaxial_stress_along_[1 0 0]_unless_another_is_named": {"strain_%": [-1.0, 0.0, 1.0], "stress_GPa": [-3.53, 0.0, 3.35], "volume_change_per_unit_strain": 0.51, "band_gap_eV": [5.698, 5.623, 5.544], "charge_+1": {"change_in_formation_energy_meV": [23, 0, -27], "the_same_at_the_conduction_band_meV": [99, 0, -106], "mean_distance_from_Mo_to_its_4_nearest_N_Å": [1.983, 1.986, 1.989]}, "charge_0": {"direction": ["[1 1 0]", null, "[1 0 0]"], "change_in_formation_energy_meV": [50, 0, -83], "mean_distance_from_Mo_to_its_4_nearest_N_Å": [2.057, 2.06, 2.063]}, "charge_-1": {"direction": ["[1 0 0]", null, "[0 1 0]"], "change_in_formation_energy_meV": [103, 0, -134], "mean_distance_from_Mo_to_its_4_nearest_N_Å": [2.13, 2.137, 2.143]}, "(+1/0)_above_the_valence_band_eV": [3.764, 3.737, 3.68], "(0/-1)_above_the_valence_band_eV": [4.393, 4.34, 4.289]}}, "run_times": ["HSE06 relaxation and search for lower states of the perfect supercell, in the DFT code (300 atoms): 30 s on one H100.", "HSE06 relaxation and search for lower states, in the DFT code, 3 runs (300 atoms): 850 to 1,869 s each on 16 vCPUs (AMD EPYC).", "HSE06 relaxations and searches for lower states under strain of the perfect supercell, in the DFT code, 5 runs (300 atoms): 50 to 97 s each on one H200.", "HSE06 relaxations and searches for lower states under strain, in the DFT code, 3 runs (300 atoms): 11,121 to 25,217 s each on 16 vCPUs (AMD EPYC, Intel Xeon).", "DD-r²SCAN relaxation and search for lower states of the perfect supercell, in the DFT code (300 atoms): 43 s on one H200.", "DD-r²SCAN relaxation and search for lower states, in the DFT code, 3 runs (300 atoms): 45 to 123 s each on one H100.", "r²SCAN relaxation and search for lower states of the perfect supercell, in the DFT code (300 atoms): 66 s on 16 vCPUs (AMD EPYC).", "r²SCAN relaxation and search for lower states, in the DFT code, 3 runs (300 atoms): 370 to 1,105 s each on 16 vCPUs (Intel Xeon)."]}